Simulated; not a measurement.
{"material": "Pbcn CaB₂O₄(001) on Fm-3m SrCl₂(110)", "family": "junctions of semiconductors and insulators", "design": {"substrate": "SrCl2", "film": "CaB2O4", "fit": 1}, "method": "One abrupt interface between two stoichiometric slabs in vacuum, at 0 K, with the film strained to the substrate. Indices are on the axes of each space group's standard setting. Each crystal was relaxed beforehand in r²SCAN+rVV10 in VASP. The learned potential PET-MAD ranked its faces and endings, and with D3 chose the arrangement, and but for magnetic metals and some other magnets set the film's thinning and inner displacements and each slab's far face, which DFT holds as they are. r²SCAN+rVV10 in our DFT code (PAW, 480 eV, dipole correction) relaxed up to 6 Å on each side of the interface, and the same atoms of each slab alone, for up to three pairs of endings. The values are those of the pair with the highest work of separation less the cost of its two cuts, which is the potential's less what the bare slabs gain in DFT. Band edges are those of the unstrained bulk crystals in HSE06, plus any spin–orbit shift from r²SCAN in VASP, lined up by the atoms' potentials in each slab's middle, and followed to the interface along any field there.", "check_against_measurements": {"summary": "The valence offsets were compared with published measurements on 103 pairs, whatever face was measured, and the conduction offsets on 40, many of them derived from measured gaps. They were 0.91 and 0.93 eV off (root mean square). Half of the valence offsets were within 0.38 eV, but 19 missed by over 1 eV, and the worst by 3.9 eV. Sorted afterwards, those with a face that is said to be made neutral by a partly filled plane, or with a warning of a field, did no better than predicting no change, and those with a gap of over 6 eV were about 1.2 eV off. The work and the dipole are unchecked. About a fifth of the library was added after this comparison: most of its magnets, ordered alloys and semimetals, every crystal of over 24 atoms, and those with Pr, Nd or a noble gas.", "properties": {"valence offset": {"bar": "missed, with a mean error in a change of 0.92 eV, against a bar of 0.35 and 1.76 for predicting no change", "least_change_taken_as_resolved": "0.95 eV"}, "conduction offset": {"bar": "missed, with a mean error in a change of 0.70 eV, against a bar of 0.35 and 1.42 for predicting no change", "least_change_taken_as_resolved": "0.95 eV"}}}, "known_limit": "Our DFT code often warns that a k-mesh, which is shifted off Γ, lacks the crystal's symmetry. For 107 bulk crystals with that warning, the HSE06 gaps were within 0.1 eV of VASP's. Its effect on the slabs is untested.", "warnings": ["Only those faces of CaB₂O₄ that have small cells were tried, so it may have one of lower energy.", "Nothing tests how far the two crystals would react in time, or whether this interface could be grown. Other faces, endings or oxygen contents can give very different values."], "substrate": {"formula": "SrCl2", "space_group": "Fm-3m", "lattice_lengths_A": [6.962, 6.962, 6.962], "face": "(110)", "cells_in_the_ending": 1, "outer_planes_before_relaxing": "SrCl₂, SrCl₂ at 2.5 Å", "on_the_relaxed_bare_face": "each element's outermost atom lies at a depth of 0.0 Å for Cl and 0.3 Å for Sr", "hse06_gap_eV": 6.65, "r2scan_rvv10_gap_without_spin_orbit_coupling_eV": 5.85, "spin_orbit_coupling_included": true, "bare_ionisation_energy_eV": 7.22, "bare_electron_affinity_eV": 0.57}, "film": {"formula": "CaB2O4", "space_group": "Pbcn", "lattice_lengths_A": [11.622, 4.276, 6.104], "face": "(001)", "cells_in_the_ending": 1, "outer_planes_before_relaxing": "B₂O₂, O₂ at 0.3 Å, Ca₂ at 1.0 Å, B₂O₂ at 1.6 Å", "on_the_relaxed_bare_face": "each element's outermost atom lies at a depth of 0.0 Å for B, 0.0 Å for O and 0.7 Å for Ca", "note": "The lattice lengths are the unstrained crystal's, and the bare levels the strained film's.", "hse06_gap_eV": 7.22, "r2scan_rvv10_gap_without_spin_orbit_coupling_eV": 5.96, "spin_orbit_coupling_included": false, "bare_ionisation_energy_eV": 7.18, "bare_electron_affinity_eV": -0.04}, "fit": "2 cells of CaB₂O₄(001) on 3 of SrCl₂(110), with [010] along [1-1-2], in 102.8 Å² and 240 atoms; the film is strained by +3.8% and −0.3% in the plane and −2.8% along its normal", "values": {"valence_offset_eV": 0.17, "conduction_offset_eV": 0.74, "work_of_separation_J_per_m2": 0.46, "shortest_distance_across_A": 2.47, "interface_dipole_eV": 0.12, "alignment": "staggered (type II), with the lower conduction edge in SrCl₂ and the higher valence edge in CaB₂O₄"}, "standard_errors": {}, "definitions": {"valence_offset_eV": "The film's valence edge less the substrate's.", "conduction_offset_eV": "The film's conduction edge less the substrate's.", "work_of_separation_J_per_m2": "The energy to part the interface into two relaxed slabs, with the film still strained.", "shortest_distance_across_A": "The shortest distance between an atom of the substrate and one of the film.", "interface_dipole_eV": "How far joining raises the film's levels against the substrate's, from where a common vacuum level puts them."}, "search": ["the learned potential PET-MAD, with D3's dispersion, relaxed 32 placings, and has a work of separation of 0.46 J/m² for this one", "SrCl₂ ends, before relaxing and in one cell of its face, in SrCl₂, SrCl₂ at 2.5 Å", "CaB₂O₄ ends, before relaxing and in one cell of its face, in B₂O₂, O₂ at 0.3 Å, Ca₂ at 1.0 Å, B₂O₂ at 1.6 Å"], "other_endings": [], "bonding": "shortest distance across 2.47 Å (O–Sr, the film's atom first); contacts within 1.17 times their covalent radii and 0.7 Å of both atoms' shortest: O–Sr 1.9 per nm² at 2.47–2.48 Å, Ca–Cl 1.9 per nm² at 2.97–3.05 Å, B–Sr 1.0 per nm² at 3.13 Å", "structure": {"cell_A": [[4.923, 6.962, 0.0], [-9.846, 6.962, 0.0], [0.0, 0.0, 50.4]], "symbols": "Sr Cl Cl Sr Cl Cl Sr Cl Cl Sr Cl Cl Sr Cl Cl Sr Cl Cl Sr Cl Cl Sr Cl Cl Sr Cl Cl Sr Cl Cl Sr Cl Cl Sr Cl Cl Sr Cl Cl Sr Cl Cl Sr Cl Cl Sr Cl Cl Sr Cl Cl Sr Cl Cl Sr Cl Cl Sr Cl Cl Sr Cl Cl Sr Cl Cl Sr Cl Cl Sr Cl Cl O O B B O O Ca Ca O O B B O O O O B B O O Ca Ca O O B B O O O O B B O O Ca Ca O O B B O O O O B B O O Ca Ca O O B B O O O O B B O O Ca Ca O O B B O O O O B B O O Ca Ca O O B B O O O O B B O O Ca Ca O O B B O O O O B B O O Ca Ca O O B B O O O O B B O O Ca Ca O O B B O O O O B B O O Ca Ca O O B B O O O O B B O O Ca Ca O O B B O O O O B B O O Ca Ca O O B B O O", "substrate_atoms": 72, "positions_from_the_learned_potential_A": [[-2.47, 10.45, 7.53], [-4.93, 12.14, 7.23], [-4.92, 8.75, 7.22], [-4.92, 6.96, 9.64], [-2.46, 8.68, 9.8], [-7.38, 5.25, 9.8], [-2.46, 10.44, 12.23], [-4.92, 12.18, 12.23], [-4.92, 8.7, 12.23], [-4.92, 6.96, 14.69], [-2.46, 8.7, 14.69], [-7.38, 5.22, 14.69], [-2.46, 10.44, 17.15], [-4.92, 12.18, 17.15], [-4.92, 8.7, 17.15], [-4.92, 6.96, 19.61], [-2.46, 8.7, 19.61], [-2.46, 12.18, 19.61], [-2.47, 10.44, 22.22], [-4.88, 12.13, 21.99], [-4.93, 8.68, 22.12], [-4.94, 6.93, 24.5], [-2.45, 8.7, 24.66], [-2.48, 12.18, 24.68], [2.46, 3.48, 7.53], [-0.0, 5.18, 7.23], [-0.0, 1.79, 7.22], [0.0, 0.0, 9.64], [-7.38, 8.68, 9.8], [2.46, 5.25, 9.8], [2.46, 3.48, 12.23], [0.0, 5.22, 12.23], [-0.0, 1.74, 12.23], [0.0, 0.0, 14.69], [-7.38, 8.7, 14.69], [2.46, 5.22, 14.69], [2.46, 3.48, 17.15], [0.0, 5.22, 17.15], [0.0, 1.74, 17.15], [0.0, 0.0, 19.61], [-7.38, 8.7, 19.61], [2.46, 5.22, 19.61], [-7.37, 10.42, 22.1], [-0.05, 5.2, 22.02], [0.06, 1.77, 22.02], [-4.92, 13.88, 24.32], [-7.34, 8.58, 24.73], [2.47, 5.23, 24.37], [-2.47, 3.48, 7.53], [-4.93, 5.18, 7.23], [-0.0, 8.75, 7.22], [0.0, 6.96, 9.64], [2.46, 8.68, 9.8], [-2.46, 5.25, 9.8], [-2.46, 3.48, 12.23], [-4.92, 5.22, 12.23], [0.0, 8.7, 12.23], [-0.0, 6.96, 14.69], [-2.46, 1.74, 14.69], [-2.46, 5.22, 14.69], [-2.46, 3.48, 17.15], [-4.92, 5.22, 17.15], [0.0, 8.7, 17.15], [-0.0, 6.96, 19.61], [-2.46, 1.74, 19.61], [-2.46, 5.22, 19.61], [-2.46, 3.5, 22.09], [-4.91, 5.23, 22.12], [-0.04, 8.78, 21.97], [0.01, 7.04, 24.3], [-2.47, 1.75, 24.36], [-2.47, 5.35, 24.78], [-0.17, 10.17, 43.15], [-4.59, 10.69, 43.16], [-5.88, 4.27, 43.18], [-3.33, 10.29, 43.18], [-2.35, 11.3, 43.16], [-2.79, 9.0, 43.15], [-4.05, 13.04, 42.46], [-0.59, 7.98, 42.46], [1.23, 5.95, 42.12], [3.27, 7.11, 42.12], [2.61, 5.9, 41.9], [2.77, 8.39, 41.9], [3.33, 4.84, 41.55], [1.53, 8.73, 41.56], [-3.31, 12.45, 40.39], [-1.39, 8.48, 40.39], [-2.53, 11.39, 40.22], [-2.65, 8.87, 40.22], [-6.07, 4.37, 40.11], [-3.16, 10.15, 40.11], [-5.54, 11.23, 39.53], [0.67, 9.45, 39.52], [2.55, 6.11, 38.87], [-1.94, 1.44, 38.87], [1.16, 6.16, 38.77], [3.5, 7.12, 38.77], [0.38, 7.23, 38.61], [4.77, 6.75, 38.61], [-0.25, 10.09, 37.45], [-4.64, 10.57, 37.45], [-1.02, 11.16, 37.29], [-3.37, 10.2, 37.28], [-2.41, 11.22, 37.17], [-2.85, 8.92, 37.17], [-4.2, 13.07, 36.55], [-0.51, 7.85, 36.55], [1.28, 5.99, 35.92], [3.31, 7.18, 35.93], [2.66, 5.94, 35.8], [2.78, 8.46, 35.82], [3.44, 4.87, 35.65], [1.52, 8.83, 35.64], [-3.32, 12.45, 34.48], [-1.39, 8.49, 34.48], [-2.53, 11.38, 34.33], [-2.65, 8.86, 34.31], [-6.07, 4.37, 34.2], [-3.17, 10.14, 34.2], [-5.51, 11.21, 33.58], [0.64, 9.47, 33.58], [2.54, 6.11, 32.96], [-1.94, 1.44, 32.96], [1.16, 6.16, 32.83], [3.5, 7.12, 32.85], [0.38, 7.23, 32.68], [4.77, 6.75, 32.68], [-0.26, 10.09, 31.51], [-4.64, 10.57, 31.51], [-1.04, 11.16, 31.36], [-3.37, 10.2, 31.34], [-2.42, 11.22, 31.23], [-2.86, 8.91, 31.22], [-4.18, 13.06, 30.61], [-0.57, 7.85, 30.63], [1.28, 5.95, 30.06], [3.28, 7.14, 30.08], [2.66, 5.9, 29.96], [2.76, 8.42, 29.96], [-6.38, 11.81, 29.79], [1.49, 8.81, 29.79], [-3.22, 12.53, 28.51], [-1.38, 8.57, 28.51], [-2.5, 11.45, 28.2], [-2.61, 8.94, 28.17], [-6.04, 4.43, 27.97], [-3.16, 10.22, 28.08], [-5.63, 11.21, 27.73], [0.74, 9.38, 27.72], [2.5, 6.05, 27.34], [2.99, 8.32, 27.37], [1.15, 6.12, 27.06], [3.46, 7.06, 27.13], [0.42, 7.2, 26.74], [4.69, 6.68, 26.76], [-2.63, 6.69, 43.15], [-7.05, 7.21, 43.16], [-3.42, 7.75, 43.18], [-5.79, 6.81, 43.18], [-4.81, 7.82, 43.16], [-5.26, 5.52, 43.15], [-6.51, 9.56, 42.46], [-3.05, 4.5, 42.46], [-1.23, 2.47, 42.12], [0.81, 3.63, 42.12], [0.15, 2.41, 41.9], [0.3, 4.91, 41.9], [0.87, 1.36, 41.55], [-0.93, 5.24, 41.56], [-5.77, 8.97, 40.39], [-3.85, 5.0, 40.39], [-4.99, 7.91, 40.22], [-5.11, 5.39, 40.22], [-3.61, 7.85, 40.11], [-5.62, 6.67, 40.11], [-8.0, 7.75, 39.53], [-1.79, 5.97, 39.52], [0.08, 2.63, 38.87], [0.52, 4.92, 38.87], [-1.3, 2.68, 38.77], [1.04, 3.64, 38.77], [-2.08, 3.74, 38.61], [2.31, 3.26, 38.61], [-2.71, 6.61, 37.45], [-7.1, 7.09, 37.45], [-3.49, 7.68, 37.29], [-5.83, 6.72, 37.28], [-4.87, 7.74, 37.17], [-5.31, 5.44, 37.17], [-6.67, 9.59, 36.55], [-2.97, 4.37, 36.55], [-1.18, 2.51, 35.92], [0.84, 3.7, 35.93], [0.2, 2.46, 35.8], [0.32, 4.98, 35.82], [0.98, 1.39, 35.65], [-0.94, 5.35, 35.64], [-5.78, 8.97, 34.48], [-3.85, 5.01, 34.48], [-4.99, 7.9, 34.33], [-5.11, 5.38, 34.31], [-3.61, 7.85, 34.2], [-5.63, 6.66, 34.2], [-7.97, 7.73, 33.58], [-1.82, 5.99, 33.58], [0.08, 2.62, 32.96], [0.52, 4.92, 32.96], [-1.3, 2.68, 32.83], [1.04, 3.64, 32.85], [-2.08, 3.74, 32.68], [2.31, 3.26, 32.68], [-2.71, 6.61, 31.51], [-7.1, 7.11, 31.5], [-3.5, 7.67, 31.36], [-5.83, 6.72, 31.38], [-4.88, 7.73, 31.28], [-5.32, 5.44, 31.3], [-6.65, 9.54, 30.61], [-3.0, 4.37, 30.6], [-1.21, 2.47, 30.09], [0.79, 3.67, 30.07], [0.17, 2.43, 29.94], [0.3, 4.96, 29.95], [0.95, 1.37, 29.71], [-0.95, 5.37, 29.75], [-5.69, 8.85, 28.53], [-3.92, 5.21, 28.6], [-4.91, 7.9, 28.03], [-5.11, 5.46, 28.08], [-3.53, 7.91, 27.86], [-5.52, 6.71, 27.53], [-8.0, 7.85, 27.62], [-1.83, 5.88, 27.65], [0.04, 2.59, 27.04], [0.45, 4.91, 27.1], [-1.34, 2.62, 27.23], [0.98, 3.62, 27.16], [-2.15, 3.65, 27.37], [2.23, 3.27, 27.35]], "relaxed_positions_A": [[-2.47, 10.45, 7.53], [-4.93, 12.14, 7.23], [-4.92, 8.75, 7.22], [-4.92, 6.96, 9.64], [-2.46, 8.68, 9.8], [-7.38, 5.25, 9.8], [-2.46, 10.44, 12.23], [-4.92, 12.18, 12.23], [-4.92, 8.7, 12.23], [-4.92, 6.96, 14.69], [-2.46, 8.7, 14.69], [-7.38, 5.22, 14.69], [-2.46, 10.44, 17.15], [-4.92, 12.18, 17.15], [-4.92, 8.7, 17.15], [-4.92, 6.96, 19.61], [-2.46, 8.7, 19.61], [-2.46, 12.18, 19.61], [-2.47, 10.44, 22.2], [-4.88, 12.13, 21.99], [-4.93, 8.69, 22.12], [-4.94, 6.94, 24.48], [-2.45, 8.72, 24.68], [-2.48, 12.18, 24.7], [2.46, 3.48, 7.53], [-0.0, 5.18, 7.23], [-0.0, 1.79, 7.22], [0.0, 0.0, 9.64], [-7.38, 8.68, 9.8], [2.46, 5.25, 9.8], [2.46, 3.48, 12.23], [0.0, 5.22, 12.23], [0.0, 1.74, 12.23], [0.0, 0.0, 14.69], [-7.38, 8.7, 14.69], [2.46, 5.22, 14.69], [2.46, 3.48, 17.15], [0.0, 5.22, 17.15], [0.0, 1.74, 17.15], [0.0, 0.0, 19.61], [-7.38, 8.7, 19.61], [2.46, 5.22, 19.61], [-7.37, 10.43, 22.09], [-0.06, 5.2, 22.03], [0.05, 1.78, 22.02], [-4.92, 13.9, 24.3], [-7.35, 8.58, 24.73], [2.47, 5.23, 24.38], [-2.47, 3.48, 7.53], [-4.93, 5.18, 7.23], [-0.0, 8.75, 7.22], [0.0, 6.96, 9.64], [2.46, 8.68, 9.8], [-2.46, 5.25, 9.8], [-2.46, 3.48, 12.23], [-4.92, 5.22, 12.23], [0.0, 8.7, 12.23], [0.0, 6.96, 14.69], [-2.46, 1.74, 14.69], [-2.46, 5.22, 14.69], [-2.46, 3.48, 17.15], [-4.92, 5.22, 17.15], [0.0, 8.7, 17.15], [0.0, 6.96, 19.61], [-2.46, 1.74, 19.61], [-2.46, 5.22, 19.61], [-2.46, 3.5, 22.08], [-4.91, 5.23, 22.13], [-0.04, 8.77, 21.98], [0.01, 7.03, 24.29], [-2.48, 1.77, 24.4], [-2.48, 5.36, 24.79], [-0.16, 10.17, 43.14], [-4.59, 10.69, 43.15], [-5.88, 4.27, 43.17], [-3.32, 10.29, 43.17], [-2.35, 11.31, 43.15], [-2.79, 9.01, 43.15], [-4.05, 13.04, 42.45], [-0.59, 7.98, 42.45], [1.23, 5.95, 42.11], [3.28, 7.11, 42.11], [2.61, 5.9, 41.89], [2.77, 8.4, 41.89], [3.34, 4.84, 41.55], [1.53, 8.73, 41.55], [-3.31, 12.46, 40.38], [-1.38, 8.49, 40.38], [-2.52, 11.39, 40.21], [-2.65, 8.87, 40.21], [-6.07, 4.38, 40.1], [-3.16, 10.15, 40.11], [-5.53, 11.24, 39.52], [0.67, 9.46, 39.52], [2.55, 6.11, 38.86], [-1.93, 1.45, 38.86], [1.17, 6.17, 38.76], [3.51, 7.13, 38.76], [0.38, 7.23, 38.61], [4.77, 6.75, 38.61], [-0.24, 10.1, 37.44], [-4.64, 10.58, 37.45], [-1.02, 11.16, 37.28], [-3.37, 10.21, 37.27], [-2.41, 11.22, 37.17], [-2.85, 8.92, 37.17], [-4.2, 13.08, 36.54], [-0.51, 7.86, 36.54], [1.28, 6.0, 35.91], [3.31, 7.18, 35.92], [2.67, 5.94, 35.8], [2.78, 8.46, 35.81], [3.45, 4.88, 35.64], [1.52, 8.84, 35.64], [-3.31, 12.45, 34.48], [-1.38, 8.49, 34.48], [-2.53, 11.39, 34.32], [-2.65, 8.87, 34.31], [-6.07, 4.37, 34.19], [-3.17, 10.15, 34.19], [-5.51, 11.21, 33.58], [0.65, 9.47, 33.57], [2.54, 6.11, 32.95], [-1.94, 1.44, 32.95], [1.16, 6.16, 32.82], [3.51, 7.12, 32.85], [0.38, 7.23, 32.67], [4.77, 6.75, 32.67], [-0.27, 10.08, 31.51], [-4.64, 10.56, 31.51], [-1.04, 11.15, 31.36], [-3.38, 10.19, 31.34], [-2.43, 11.21, 31.23], [-2.86, 8.91, 31.22], [-4.18, 13.06, 30.6], [-0.56, 7.86, 30.62], [1.28, 5.95, 30.06], [3.28, 7.14, 30.07], [2.66, 5.89, 29.95], [2.75, 8.42, 29.96], [-6.38, 11.8, 29.78], [1.49, 8.8, 29.78], [-3.21, 12.53, 28.51], [-1.37, 8.57, 28.51], [-2.49, 11.46, 28.19], [-2.61, 8.94, 28.17], [-6.04, 4.44, 27.98], [-3.15, 10.22, 28.07], [-5.63, 11.21, 27.71], [0.74, 9.37, 27.7], [2.5, 6.05, 27.35], [2.99, 8.32, 27.39], [1.15, 6.11, 27.06], [3.46, 7.06, 27.13], [0.43, 7.19, 26.73], [4.68, 6.68, 26.75], [-2.63, 6.69, 43.14], [-7.05, 7.21, 43.15], [-3.42, 7.75, 43.17], [-5.79, 6.81, 43.17], [-4.81, 7.83, 43.15], [-5.25, 5.53, 43.15], [-6.51, 9.56, 42.45], [-3.05, 4.5, 42.45], [-1.23, 2.47, 42.11], [0.81, 3.63, 42.11], [0.15, 2.42, 41.89], [0.31, 4.92, 41.89], [0.88, 1.36, 41.55], [-0.93, 5.25, 41.55], [-5.77, 8.98, 40.38], [-3.84, 5.01, 40.38], [-4.99, 7.91, 40.21], [-5.11, 5.39, 40.21], [-3.6, 7.86, 40.1], [-5.62, 6.67, 40.11], [-7.99, 7.75, 39.52], [-1.79, 5.98, 39.52], [0.09, 2.63, 38.86], [0.53, 4.93, 38.86], [-1.3, 2.69, 38.76], [1.04, 3.64, 38.76], [-2.08, 3.75, 38.61], [2.31, 3.27, 38.61], [-2.7, 6.62, 37.44], [-7.1, 7.1, 37.45], [-3.48, 7.68, 37.28], [-5.83, 6.73, 37.27], [-4.87, 7.74, 37.17], [-5.31, 5.44, 37.17], [-6.66, 9.59, 36.54], [-2.97, 4.38, 36.54], [-1.18, 2.52, 35.91], [0.85, 3.7, 35.92], [0.21, 2.46, 35.8], [0.32, 4.98, 35.81], [0.99, 1.39, 35.64], [-0.94, 5.36, 35.64], [-5.77, 8.97, 34.48], [-3.84, 5.01, 34.48], [-4.99, 7.91, 34.32], [-5.11, 5.39, 34.31], [-3.61, 7.85, 34.19], [-5.63, 6.67, 34.19], [-7.97, 7.73, 33.58], [-1.81, 5.99, 33.57], [0.08, 2.63, 32.95], [0.52, 4.92, 32.95], [-1.3, 2.68, 32.82], [1.04, 3.64, 32.85], [-2.08, 3.75, 32.67], [2.31, 3.27, 32.67], [-2.72, 6.6, 31.51], [-7.11, 7.1, 31.5], [-3.5, 7.67, 31.36], [-5.84, 6.72, 31.38], [-4.88, 7.73, 31.27], [-5.32, 5.43, 31.29], [-6.65, 9.55, 30.6], [-2.99, 4.38, 30.6], [-1.21, 2.47, 30.09], [0.79, 3.67, 30.07], [0.17, 2.42, 29.94], [0.3, 4.96, 29.94], [0.95, 1.37, 29.7], [-0.95, 5.37, 29.74], [-5.67, 8.87, 28.54], [-3.92, 5.22, 28.6], [-4.9, 7.91, 28.04], [-5.11, 5.47, 28.09], [-3.52, 7.91, 27.87], [-5.52, 6.72, 27.56], [-8.01, 7.84, 27.61], [-1.83, 5.88, 27.65], [0.03, 2.58, 27.03], [0.45, 4.91, 27.1], [-1.34, 2.62, 27.23], [0.98, 3.62, 27.15], [-2.15, 3.65, 27.37], [2.23, 3.26, 27.34]], "largest_force_eV_per_A": 0.047}, "notes_on_the_results": {"warnings": ["In the slab of CaB₂O₄, the elements' potentials have shifted from the bulk's by amounts that differ by 0.27 eV, and their mean places its edges."]}, "run_times": ["structure search with the learned potential PET-MAD and D3 (240 atoms): 1,176 s on 16 vCPUs (AMD EPYC).", "r²SCAN+rVV10 potentials and edges of a bulk crystal in our DFT code, 2 runs (3 to 28 atoms): 4 to 9 s each on 16 vCPUs (AMD EPYC).", "HSE06 band edges of a bulk crystal in our DFT code (3 atoms): 5 s on 16 vCPUs (AMD EPYC).", "HSE06 band edges of a bulk crystal in our DFT code (28 atoms): 10 s on 60 vCPUs (AMD EPYC).", "r²SCAN+rVV10 relaxation of a slab in our DFT code, 3 runs (72 to 240 atoms): 32 to 591 s each on 16 vCPUs (Intel Xeon).", "r²SCAN+rVV10 single point of a slab in our DFT code, 3 runs (72 to 240 atoms): 57 to 431 s each on 16 vCPUs (AMD EPYC, Intel Xeon)."]}